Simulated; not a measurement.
{"series": "Diffusion of Fe along the Σ3 (112)[1-10] symmetric tilt boundary of metals", "what_changes": "the host", "about": "These values are gathered from the members' own records, and the series may have further members that aren't given here. A pair of members is compared in the methods that have both. The methods disagree on it if two put it in opposite orders, each by more than any stated margin, and it's otherwise too close to tell if one is within that margin. Signs are counted likewise. A percentage is null where the mean size is within the margin. Agreement between methods doesn't show that they're right.", "quantities": [{"quantity": "activation energy in the easiest direction, in eV", "methods_and_checks": [{"for": ["Co (fcc)"], "about": "Each activation energy counts from the lowest state in its own cell, so a boundary that binds the mover can have a higher one than the crystal and still carry more. H, B, C, N and O were made to travel only as interstitials. This sort missed its lab check, of activation energies in metals. Differences between guests in one metal were off by 0.41 eV, or 148% of their measured size. Differences between metals' self-diffusion were off by 0.50 eV, or 54% of their measured size. Most guests' measurements are of the triple product, which includes segregation, and were compared with the route's top over the guest in the perfect crystal. The median of three of our higher-energy boundaries stood for a polycrystal. Each was taken in its easiest direction, though a real polycrystal needs the harder ones too."}, {"for": ["Cu (fcc)", "Mo (bcc)"], "about": "r²SCAN forms and saddles in the DFT code, from a learned potential's search, with the other methods as single points on those structures, scaled to their own lattices. They're at 0 K, with one defect in a small periodic cell. Each activation energy counts from the lowest state in its own cell, so a boundary that binds the mover can have a higher one than the crystal and still carry more. H, B, C, N and O were made to travel only as interstitials. This sort missed its lab check, of activation energies in metals. Differences between guests in one metal were off by 0.41 eV, or 148% of their measured size. Differences between metals' self-diffusion were off by 0.50 eV, or 54% of their measured size. Most guests' measurements are of the triple product, which includes segregation, and were compared with the route's top over the guest in the perfect crystal. The median of three of our higher-energy boundaries stood for a polycrystal. Each was taken in its easiest direction, though a real polycrystal needs the harder ones too."}], "members": [{"member": "Co (fcc)"}, {"member": "Cu (fcc)", "note": "For Fe as an interstitial, or on a site beside an interstitial Cu atom, at the boundary: in its lowest form the two sides have sheared by 0.6 Å, which one defect couldn't do to a wide boundary, so its energy depends on the cell's coverage.", "r²SCAN": 1.3, "PBEsol": 1.37, "RPBE": 1.09}, {"member": "Mo (bcc)", "r²SCAN": 3.98, "PBEsol": 3.8, "RPBE": 3.65}]}, {"quantity": "segregation energy of the lowest state, in eV (negative where it's bound)", "methods_and_checks": [{"for": ["Co (fcc)"], "about": "Each activation energy counts from the lowest state in its own cell, so a boundary that binds the mover can have a higher one than the crystal and still carry more. H, B, C, N and O were made to travel only as interstitials. This sort missed its lab check, of activation energies in metals. Differences between guests in one metal were off by 0.41 eV, or 148% of their measured size. Differences between metals' self-diffusion were off by 0.50 eV, or 54% of their measured size. Most guests' measurements are of the triple product, which includes segregation, and were compared with the route's top over the guest in the perfect crystal. The median of three of our higher-energy boundaries stood for a polycrystal. Each was taken in its easiest direction, though a real polycrystal needs the harder ones too."}, {"for": ["Cu (fcc)", "Mo (bcc)"], "about": "r²SCAN forms and saddles in the DFT code, from a learned potential's search, with the other methods as single points on those structures, scaled to their own lattices. They're at 0 K, with one defect in a small periodic cell. Each activation energy counts from the lowest state in its own cell, so a boundary that binds the mover can have a higher one than the crystal and still carry more. H, B, C, N and O were made to travel only as interstitials. This sort missed its lab check, of activation energies in metals. Differences between guests in one metal were off by 0.41 eV, or 148% of their measured size. Differences between metals' self-diffusion were off by 0.50 eV, or 54% of their measured size. Most guests' measurements are of the triple product, which includes segregation, and were compared with the route's top over the guest in the perfect crystal. The median of three of our higher-energy boundaries stood for a polycrystal. Each was taken in its easiest direction, though a real polycrystal needs the harder ones too."}], "members": [{"member": "Co (fcc)"}, {"member": "Cu (fcc)", "note": "For Fe as an interstitial, or on a site beside an interstitial Cu atom, at the boundary: in its lowest form the two sides have sheared by 0.6 Å, which one defect couldn't do to a wide boundary, so its energy depends on the cell's coverage.", "r²SCAN": -0.06, "PBEsol": 0.01, "RPBE": 0.01}, {"member": "Mo (bcc)", "r²SCAN": -0.13, "PBEsol": -0.21, "RPBE": -0.17}]}, {"quantity": "activation energy in the easiest direction less the perfect crystal's, in eV", "methods_and_checks": [{"for": ["Co (fcc)"], "about": "Each activation energy counts from the lowest state in its own cell, so a boundary that binds the mover can have a higher one than the crystal and still carry more. H, B, C, N and O were made to travel only as interstitials. This sort missed its lab check, of activation energies in metals. Differences between guests in one metal were off by 0.41 eV, or 148% of their measured size. Differences between metals' self-diffusion were off by 0.50 eV, or 54% of their measured size. Most guests' measurements are of the triple product, which includes segregation, and were compared with the route's top over the guest in the perfect crystal. The median of three of our higher-energy boundaries stood for a polycrystal. Each was taken in its easiest direction, though a real polycrystal needs the harder ones too."}, {"for": ["Cu (fcc)", "Mo (bcc)"], "about": "r²SCAN forms and saddles in the DFT code, from a learned potential's search, with the other methods as single points on those structures, scaled to their own lattices. They're at 0 K, with one defect in a small periodic cell. Each activation energy counts from the lowest state in its own cell, so a boundary that binds the mover can have a higher one than the crystal and still carry more. H, B, C, N and O were made to travel only as interstitials. This sort missed its lab check, of activation energies in metals. Differences between guests in one metal were off by 0.41 eV, or 148% of their measured size. Differences between metals' self-diffusion were off by 0.50 eV, or 54% of their measured size. Most guests' measurements are of the triple product, which includes segregation, and were compared with the route's top over the guest in the perfect crystal. The median of three of our higher-energy boundaries stood for a polycrystal. Each was taken in its easiest direction, though a real polycrystal needs the harder ones too."}], "members": [{"member": "Co (fcc)"}, {"member": "Cu (fcc)", "note": "For Fe as an interstitial, or on a site beside an interstitial Cu atom, at the boundary: in its lowest form the two sides have sheared by 0.6 Å, which one defect couldn't do to a wide boundary, so its energy depends on the cell's coverage.", "r²SCAN": -0.63, "PBEsol": -0.8, "RPBE": -0.67}, {"member": "Mo (bcc)", "r²SCAN": -0.34, "PBEsol": -0.22, "RPBE": -0.17}]}, {"quantity": "activation energy of that mover's dilute flux in the easiest direction less the perfect crystal's, in eV (with the segregation energy counted)", "methods_and_checks": [{"for": ["Co (fcc)"], "about": "Each activation energy counts from the lowest state in its own cell, so a boundary that binds the mover can have a higher one than the crystal and still carry more. H, B, C, N and O were made to travel only as interstitials. This sort missed its lab check, of activation energies in metals. Differences between guests in one metal were off by 0.41 eV, or 148% of their measured size. Differences between metals' self-diffusion were off by 0.50 eV, or 54% of their measured size. Most guests' measurements are of the triple product, which includes segregation, and were compared with the route's top over the guest in the perfect crystal. The median of three of our higher-energy boundaries stood for a polycrystal. Each was taken in its easiest direction, though a real polycrystal needs the harder ones too."}, {"for": ["Cu (fcc)", "Mo (bcc)"], "about": "r²SCAN forms and saddles in the DFT code, from a learned potential's search, with the other methods as single points on those structures, scaled to their own lattices. They're at 0 K, with one defect in a small periodic cell. Each activation energy counts from the lowest state in its own cell, so a boundary that binds the mover can have a higher one than the crystal and still carry more. H, B, C, N and O were made to travel only as interstitials. This sort missed its lab check, of activation energies in metals. Differences between guests in one metal were off by 0.41 eV, or 148% of their measured size. Differences between metals' self-diffusion were off by 0.50 eV, or 54% of their measured size. Most guests' measurements are of the triple product, which includes segregation, and were compared with the route's top over the guest in the perfect crystal. The median of three of our higher-energy boundaries stood for a polycrystal. Each was taken in its easiest direction, though a real polycrystal needs the harder ones too."}], "members": [{"member": "Co (fcc)"}, {"member": "Cu (fcc)", "note": "For Fe as an interstitial, or on a site beside an interstitial Cu atom, at the boundary: in its lowest form the two sides have sheared by 0.6 Å, which one defect couldn't do to a wide boundary, so its energy depends on the cell's coverage.", "r²SCAN": -0.69, "PBEsol": -0.79, "RPBE": -0.67}, {"member": "Mo (bcc)", "r²SCAN": -0.47, "PBEsol": -0.43, "RPBE": -0.34}]}]}